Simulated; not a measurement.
{"material": "R3m GeTe(11-20) on Fm-3m HfO₂(110)", "family": "junctions of semiconductors and insulators", "design": {"substrate": "HfO2 Fm-3m", "film": "GeTe", "fit": 1}, "method": "One abrupt interface between two stoichiometric slabs in vacuum, at 0 K, with the film strained to the substrate. Indices are on the axes of each space group's standard setting. Each crystal was relaxed beforehand in r²SCAN+rVV10 in VASP. The learned potential PET-MAD ranked its faces and endings, and with D3 chose the arrangement, and but for magnetic metals and some other magnets set the film's thinning and inner displacements and each slab's far face, which DFT holds as they are. r²SCAN+rVV10 in our DFT code (PAW, 480 eV, dipole correction) relaxed up to 6 Å on each side of the interface, and the same atoms of each slab alone, for up to three pairs of endings. The values are those of the pair with the highest work of separation less the cost of its two cuts, which is the potential's less what the bare slabs gain in DFT. Band edges are those of the unstrained bulk crystals in HSE06, plus any spin–orbit shift, lined up by the atoms' potentials in each slab's middle, and followed to the interface along any field there. The spin–orbit shifts of GeTe are HSE06's own, on that build. They're how far the whole zone's edges move, against the mean potential, when the coupling is turned on. The spin–orbit shifts of HfO₂ are from r²SCAN in VASP.", "check_against_measurements": {"summary": "The valence offsets were compared with published measurements on 103 pairs, whatever face was measured, and the conduction offsets on 40, many of them derived from measured gaps. They were 0.91 and 0.93 eV off (root mean square). Half of the valence offsets were within 0.38 eV, but 19 missed by over 1 eV, and the worst by 3.9 eV. Sorted afterwards, those with a face that is said to be made neutral by a partly filled plane, or with a warning of a field, did no better than predicting no change, and those with a gap of over 6 eV were about 1.2 eV off. The work and the dipole are unchecked. About a fifth of the library was added after this comparison: most of its magnets, ordered alloys and semimetals, every crystal of over 24 atoms, and those with Pr, Nd or a noble gas.", "properties": {"valence offset": {"bar": "missed, with a mean error in a change of 0.92 eV, against a bar of 0.35 and 1.76 for predicting no change", "least_change_taken_as_resolved": "0.95 eV"}, "conduction offset": {"bar": "missed, with a mean error in a change of 0.70 eV, against a bar of 0.35 and 1.42 for predicting no change", "least_change_taken_as_resolved": "0.95 eV"}}}, "known_limit": "Our DFT code often warns that a k-mesh, which is shifted off Γ, lacks the crystal's symmetry. For 107 bulk crystals with that warning, the HSE06 gaps were within 0.1 eV of VASP's. Its effect on the slabs is untested.", "warnings": ["Nothing tests how far the two crystals would react in time, or whether this interface could be grown. Other faces, endings or oxygen contents can give very different values."], "caution": "Some of these results are doubtful; see the notes after them.", "substrate": {"formula": "HfO2", "space_group": "Fm-3m", "lattice_lengths_A": [5.038, 5.038, 5.038], "face": "(110)", "cells_in_the_ending": 1, "outer_planes_before_relaxing": "HfO₂, HfO₂ at 1.8 Å", "on_the_relaxed_bare_face": "each element's outermost atom lies at a depth of 0.0 Å for O and 0.3 Å for Hf", "hse06_gap_eV": 5.43, "r2scan_rvv10_gap_without_spin_orbit_coupling_eV": 4.29, "spin_orbit_coupling_included": true, "bare_ionisation_energy_eV": 6.61, "bare_electron_affinity_eV": 1.18}, "film": {"formula": "GeTe", "space_group": "R3m", "lattice_lengths_A": [4.177, 4.177, 10.751], "face": "(11-20)", "cells_in_the_ending": 1, "outer_planes_before_relaxing": "GeTe, GeTe at 2.1 Å", "on_the_relaxed_bare_face": "each element's outermost atom lies at a depth of 0.0 Å for Te and 0.2 Å for Ge", "note": "The lattice lengths are the unstrained crystal's, and the bare levels the strained film's.", "hse06_gap_eV": 0.6, "r2scan_rvv10_gap_without_spin_orbit_coupling_eV": 0.55, "spin_orbit_coupling_included": true, "bare_ionisation_energy_eV": 4.7, "bare_electron_affinity_eV": 4.1}, "fit": "2 cells of GeTe(11-20) on 3 of HfO₂(110), with [2-201] along [1-1-2], in 53.8 Å² and 143 atoms; the film is strained by +4.5% and −0.6% in the plane and −0.8% along its normal", "values": {"valence_offset_eV": 4.47, "conduction_offset_eV": -0.36, "work_of_separation_J_per_m2": 0.89, "shortest_distance_across_A": 1.85, "interface_dipole_eV": 2.56, "alignment": "straddling (type I), with the lower conduction edge in GeTe and the higher valence edge in GeTe"}, "standard_errors": {}, "definitions": {"valence_offset_eV": "The film's valence edge less the substrate's.", "conduction_offset_eV": "The film's conduction edge less the substrate's.", "work_of_separation_J_per_m2": "The energy to part the interface into two relaxed slabs, with the film still strained.", "shortest_distance_across_A": "The shortest distance between an atom of the substrate and one of the film.", "interface_dipole_eV": "How far joining raises the film's levels against the substrate's, from where a common vacuum level puts them."}, "search": ["the learned potential PET-MAD, with D3's dispersion, relaxed 32 placings, and has a work of separation of 1.11 J/m² for this one", "HfO₂ ends, before relaxing and in one cell of its face, in HfO₂, HfO₂ at 1.8 Å", "GeTe ends, before relaxing and in one cell of its face, in GeTe, GeTe at 2.1 Å"], "other_endings": [], "bonding": "shortest distance across 1.85 Å (Ge–O, the film's atom first); contacts within 1.17 times their covalent radii and 0.7 Å of both atoms' shortest: Ge–O 3.7 per nm² at 1.85–1.92 Å, Te–Hf 3.7 per nm² at 2.93–3.04 Å", "structure": {"cell_A": [[3.562, 5.038, 0.0], [-7.125, 5.038, 0.0], [0.0, 0.0, 56.0]], "symbols": "Hf O O Hf O O Hf O O Hf O O Hf O O Hf O O Hf O O Hf O O Hf O O Hf O O Hf O O Hf O O Hf O O Hf O O Hf O O Hf O O Hf O O Hf O O Hf O O Hf O O Hf O O Hf O O Hf O O Hf O O Hf O O Hf O O Hf O O Hf O O Hf O O Hf O O Hf O O Hf O O Hf O O Ge Te Ge Te Ge Te Ge Te Ge Te Ge Te Ge Te Ge Te Ge Te Ge Te Ge Te Ge Te Ge Te Ge Te Ge Te Ge Te Ge Te Ge Te Ge Te Ge Te Ge Te Ge Te", "substrate_atoms": 99, "positions_from_the_learned_potential_A": [[0.0, 5.03, 7.47], [-1.78, 6.25, 7.21], [-5.34, 3.82, 7.21], [-1.78, 7.55, 8.87], [-3.56, 3.76, 9.04], [-3.56, 6.3, 9.04], [-3.56, 5.04, 10.89], [-1.78, 6.3, 10.82], [-5.34, 3.78, 10.82], [-1.78, 7.56, 12.6], [-3.56, 8.82, 12.6], [-0.0, 6.3, 12.6], [-3.56, 5.04, 14.39], [-1.78, 6.3, 14.39], [-1.78, 8.82, 14.39], [-1.78, 7.56, 16.17], [-3.56, 8.82, 16.17], [-3.56, 6.3, 16.17], [-3.56, 5.04, 17.95], [-1.78, 6.3, 17.95], [-1.78, 8.82, 17.95], [-1.78, 7.56, 19.73], [-3.56, 8.82, 19.73], [-3.56, 6.3, 19.73], [-3.59, 5.09, 21.45], [-1.79, 6.29, 21.56], [-5.29, 3.77, 21.56], [-1.78, 7.57, 23.36], [-3.52, 8.78, 23.31], [-3.69, 6.31, 23.26], [-3.63, 5.12, 24.93], [-1.84, 6.27, 24.92], [-5.31, 3.85, 25.07], [-3.56, 5.03, 7.47], [-5.34, 6.25, 7.21], [1.78, 3.82, 7.21], [-5.34, 7.55, 8.87], [-3.56, 8.8, 9.04], [0.0, 1.26, 9.04], [3.56, 5.04, 10.89], [-5.34, 6.3, 10.82], [1.78, 3.78, 10.82], [1.78, 2.52, 12.6], [0.0, 3.78, 12.6], [-3.56, 6.3, 12.6], [-0.0, 0.0, 14.39], [-5.34, 6.3, 14.39], [1.78, 3.78, 14.39], [1.78, 2.52, 16.17], [-0.0, 3.78, 16.17], [-0.0, 1.26, 16.17], [0.0, 0.0, 17.95], [-5.34, 6.3, 17.95], [1.78, 3.78, 17.95], [1.78, 2.52, 19.73], [0.0, 3.78, 19.73], [-0.0, 1.26, 19.73], [-7.05, 5.04, 21.46], [-5.36, 6.26, 21.44], [1.65, 3.76, 21.68], [1.73, 2.64, 23.53], [-0.26, 3.72, 23.67], [0.03, 1.23, 23.31], [-6.99, 5.01, 24.97], [-5.31, 6.35, 25.21], [1.79, 4.08, 25.02], [-3.56, 10.07, 7.47], [1.78, 6.25, 7.21], [-1.78, 3.82, 7.21], [-1.78, 2.52, 8.87], [0.0, 3.76, 9.04], [0.0, 6.3, 9.04], [-0.0, 5.04, 10.89], [-1.78, 1.26, 10.82], [-1.78, 3.78, 10.82], [-1.78, 2.52, 12.6], [-3.56, 3.78, 12.6], [-0.0, 1.26, 12.6], [0.0, 5.04, 14.39], [-1.78, 1.26, 14.39], [-1.78, 3.78, 14.39], [-1.78, 2.52, 16.17], [-3.56, 3.78, 16.17], [0.0, 6.3, 16.17], [-0.0, 5.04, 17.95], [-1.78, 1.26, 17.95], [-1.78, 3.78, 17.95], [-1.78, 2.52, 19.73], [-3.56, 3.78, 19.73], [0.0, 6.3, 19.73], [-0.03, 5.04, 21.43], [1.81, 6.27, 21.49], [-1.74, 3.75, 21.52], [-1.77, 2.41, 23.18], [-3.42, 3.75, 23.42], [0.08, 6.22, 23.31], [-0.06, 5.18, 25.09], [-1.79, 1.56, 25.2], [-1.92, 4.15, 25.94], [-5.49, 7.2, 48.57], [-3.94, 9.42, 48.79], [-2.1, 8.39, 46.94], [-3.89, 5.65, 46.78], [1.47, 2.29, 44.48], [-3.94, 9.45, 44.56], [-2.21, 8.56, 42.51], [-3.94, 5.69, 42.52], [1.35, 2.26, 40.44], [-3.94, 9.47, 40.45], [-2.21, 8.56, 38.37], [-3.94, 5.69, 38.38], [1.35, 2.26, 36.3], [-3.94, 9.47, 36.3], [-2.21, 8.56, 34.23], [-3.94, 5.69, 34.23], [-5.54, 7.24, 31.94], [-3.8, 9.53, 32.11], [-2.02, 8.73, 30.04], [-3.86, 5.83, 30.01], [0.76, 2.28, 27.82], [-3.7, 9.8, 27.99], [-1.93, 4.68, 48.57], [-0.38, 6.9, 48.79], [1.46, 5.87, 46.94], [-0.32, 3.13, 46.78], [-2.09, 4.81, 44.48], [-0.38, 6.93, 44.56], [1.35, 6.04, 42.51], [-0.38, 3.17, 42.52], [-2.21, 4.78, 40.44], [-0.38, 6.95, 40.45], [1.35, 6.04, 38.37], [-0.38, 3.17, 38.38], [-2.21, 4.78, 36.3], [-0.38, 6.95, 36.3], [1.35, 6.04, 34.23], [-0.38, 3.17, 34.23], [-2.29, 4.83, 32.07], [-0.38, 6.95, 32.12], [1.17, 5.71, 29.97], [-0.28, 3.3, 30.12], [-1.61, 2.58, 26.77], [-0.28, 6.78, 27.82]], "relaxed_positions_A": [[0.0, 5.03, 7.47], [-1.78, 6.25, 7.21], [-5.34, 3.82, 7.21], [-1.78, 7.55, 8.87], [-3.56, 3.76, 9.04], [-3.56, 6.3, 9.04], [-3.56, 5.04, 10.89], [-1.78, 6.3, 10.82], [-5.34, 3.78, 10.82], [-1.78, 7.56, 12.6], [-3.56, 8.82, 12.6], [0.0, 6.3, 12.6], [-3.56, 5.04, 14.39], [-1.78, 6.3, 14.39], [-1.78, 8.82, 14.39], [-1.78, 7.56, 16.17], [-3.56, 8.82, 16.17], [-3.56, 6.3, 16.17], [-3.56, 5.04, 17.95], [-1.78, 6.3, 17.95], [-1.78, 8.82, 17.95], [-1.78, 7.56, 19.73], [-3.56, 8.82, 19.73], [-3.56, 6.3, 19.73], [-3.58, 5.07, 21.49], [-1.78, 6.2, 21.55], [-5.3, 3.68, 21.55], [-1.81, 7.61, 23.39], [-3.56, 8.88, 23.31], [-3.7, 6.41, 23.24], [-3.61, 5.16, 24.93], [-1.87, 6.31, 24.92], [-5.3, 3.91, 24.99], [-3.56, 5.03, 7.47], [-5.34, 6.25, 7.21], [1.78, 3.82, 7.21], [-5.34, 7.55, 8.87], [-3.56, 8.8, 9.04], [0.0, 1.26, 9.04], [3.56, 5.04, 10.89], [-5.34, 6.3, 10.82], [1.78, 3.78, 10.82], [1.78, 2.52, 12.6], [0.0, 3.78, 12.6], [-3.56, 6.3, 12.6], [0.0, 0.0, 14.39], [-5.34, 6.3, 14.39], [1.78, 3.78, 14.39], [1.78, 2.52, 16.17], [0.0, 3.78, 16.17], [0.0, 1.26, 16.17], [0.0, 0.0, 17.95], [-5.34, 6.3, 17.95], [1.78, 3.78, 17.95], [1.78, 2.52, 19.73], [0.0, 3.78, 19.73], [0.0, 1.26, 19.73], [-7.05, 5.03, 21.49], [-5.35, 6.13, 21.36], [1.67, 3.65, 21.62], [1.73, 2.7, 23.57], [-0.25, 3.86, 23.52], [0.08, 1.33, 23.26], [-7.0, 5.1, 25.0], [-5.31, 6.4, 25.19], [1.75, 4.13, 25.01], [-3.56, 10.07, 7.47], [1.78, 6.25, 7.21], [-1.78, 3.82, 7.21], [-1.78, 2.52, 8.87], [0.0, 3.76, 9.04], [0.0, 6.3, 9.04], [-0.0, 5.04, 10.89], [-1.78, 1.26, 10.82], [-1.78, 3.78, 10.82], [-1.78, 2.52, 12.6], [-3.56, 3.78, 12.6], [0.0, 1.26, 12.6], [0.0, 5.04, 14.39], [-1.78, 1.26, 14.39], [-1.78, 3.78, 14.39], [-1.78, 2.52, 16.17], [-3.56, 3.78, 16.17], [0.0, 6.3, 16.17], [0.0, 5.04, 17.95], [-1.78, 1.26, 17.95], [-1.78, 3.78, 17.95], [-1.78, 2.52, 19.73], [-3.56, 3.78, 19.73], [0.0, 6.3, 19.73], [-0.03, 4.99, 21.52], [1.79, 6.19, 21.52], [-1.74, 3.67, 21.47], [-1.75, 2.43, 23.19], [-3.36, 3.87, 23.37], [0.05, 6.35, 23.33], [-0.07, 5.25, 25.11], [-1.67, 1.59, 25.16], [-1.87, 4.15, 25.82], [-5.41, 7.38, 48.44], [-3.86, 9.59, 48.65], [-2.02, 8.56, 46.8], [-3.8, 5.82, 46.65], [1.55, 2.46, 44.34], [-3.86, 9.63, 44.42], [-2.13, 8.74, 42.37], [-3.86, 5.87, 42.38], [1.44, 2.44, 40.3], [-3.86, 9.65, 40.31], [-2.13, 8.74, 38.23], [-3.86, 5.87, 38.24], [1.44, 2.44, 36.16], [-3.86, 9.65, 36.17], [-2.13, 8.74, 34.09], [-3.86, 5.87, 34.1], [-5.57, 7.37, 31.94], [-3.78, 9.66, 31.99], [-1.98, 8.78, 30.02], [-3.86, 5.9, 29.87], [0.87, 2.36, 27.84], [-3.7, 9.84, 27.9], [-1.85, 4.86, 48.44], [-0.29, 7.07, 48.65], [1.55, 6.04, 46.8], [-0.24, 3.3, 46.65], [-2.01, 4.98, 44.34], [-0.3, 7.11, 44.42], [1.44, 6.22, 42.37], [-0.29, 3.35, 42.38], [-2.13, 4.96, 40.3], [-0.29, 7.13, 40.31], [1.44, 6.22, 38.23], [-0.29, 3.35, 38.24], [-2.13, 4.96, 36.16], [-0.29, 7.13, 36.17], [1.44, 6.22, 34.09], [-0.29, 3.35, 34.1], [-2.29, 4.95, 31.99], [-0.36, 7.06, 31.97], [1.16, 5.73, 29.99], [-0.32, 3.33, 30.06], [-1.52, 2.61, 26.78], [-0.24, 6.79, 27.73]], "largest_force_eV_per_A": 0.075}, "notes_on_the_results": {"warnings": ["The joined cell has rearranged, moving an atom of Ge in GeTe by 2.7 Å, and another search could end elsewhere.", "The comparison with measurements had no search of the whole zone, and took every spin–orbit shift from r²SCAN, so it doesn't test how the edges of GeTe are found here."]}, "run_times": ["structure search with the learned potential PET-MAD and D3 (143 atoms): 440 s on 16 vCPUs (AMD EPYC).", "r²SCAN+rVV10 potentials and edges of a bulk crystal in our DFT code, 2 runs (2 to 3 atoms): 7 to 11 s each on 16 vCPUs (AMD EPYC, Intel Xeon).", "HSE06 band edges of a bulk crystal in our DFT code, 2 runs (2 to 3 atoms): 8 to 11 s each on 16 vCPUs (AMD EPYC, Intel Xeon).", "r²SCAN+rVV10 relaxation of a slab in our DFT code, 3 runs (44 to 143 atoms): 40 to 1,602 s each on 16 vCPUs (AMD EPYC, Intel Xeon).", "r²SCAN+rVV10 single point of a slab in our DFT code, 3 runs (44 to 143 atoms): 35 to 482 s each on 16 vCPUs (AMD EPYC, Intel Xeon).", "HSE06 band edges of HfO₂, at listed points and over the zone, in our DFT code (3 atoms): 7 s on 16 vCPUs (Intel Xeon).", "HSE06 band edges of GeTe, at listed points and over the zone, in our DFT code (2 atoms): 11 s on 16 vCPUs (AMD EPYC).", "HSE06 band edges of GeTe over the zone, without and with spin–orbit coupling, each started from r²SCAN, in our DFT code (2 atoms): 110 s on 16 vCPUs (Intel Xeon)."]}